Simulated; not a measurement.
{"property": "energy of slip along a plane", "host": "HfN", "host_structure": "rock-salt", "slip": "slip by 1/2[1 -1 0] on (1 1 0)", "condition": "+2% of biaxial strain", "series": ["The slip by 1/2[1 -1 0] on (1 1 0) in rock-salt HfN, by biaxial strain"], "definition": "It's the generalised stacking-fault energy: the excess over the perfect crystal, for each unit of area, as the crystal above a plane slips on that below. Its highest value is the unstable fault energy, and isn't a dislocation's Peierls barrier. On the straight path the atoms and the cell relax only along the normal. Its second half mirrors its first. No atom relaxes along the vector, and the plane keeps its smallest cell, so a lower route may exist. The strain lies in the fault's plane, and the crystal is free along the normal.", "method": "r²SCAN, with plane waves and PAW, in a leaning periodic cell of 28 atoms with no vacuum, and one slip plane in its 22 Å. The learned potential PET-MAD mapped 121 shifts, up to 1.1 Å to either side of the straight path, in the unstrained neutral crystal. It found no route over 4% lower, and r²SCAN's top fell by under 2% when it was shaken and freed sideways. The plane waves faded out smoothly about a cutoff of 510 eV, with Gaussian smearing of 0.2 eV, and energies are taken to zero width. It was relaxed on 10×7×1 k-points, and its energy is on 17×12×2. The DFT code's search for lower electronic states ran on each final structure, and included magnetic ones. PBEsol, RPBE and LDA repeated the highest points as single points on r²SCAN's structures, at 480, 480 and 480 eV. The structures were scaled by 0.995 for PBEsol, 1.011 for RPBE and 0.988 for LDA, which brings the pure host to that functional's own volume. There is no spin–orbit coupling, and no vibration or temperature. Neighbours are listed out to 2.76 Å, or to 1.22 times the nearest one's distance if that is more.", "known_errors": "The energy of slip hasn't been checked against measurements. Cells half as long again moved six curves' tops by 0.3% on average. A search on a wider grid, with about four times the points, found no lower unbroken path for any of 20 curves drawn at random. The effect of strain or of carriers hasn't been checked against measurements.", "geometry_r2SCAN": {"vector_in_the_printed_cells_ang": [3.264, 0.0, 0.0], "its_length_ang": 3.264, "gap_between_the_atomic_planes_ang": 1.578}, "straight_path": {"highest_energy_mJ_per_m2": {"r2SCAN": 1310, "PBEsol": 1401, "RPBE": 1107, "LDA": 1499}, "agreement": "The methods agree on the sign. They span 392, or 29% of their mean size.", "its_share_of_the_vector": 0.3, "steepest_slope_r2SCAN_GPa": 23.2, "curve_r2SCAN": {"share_of_the_vector": [0.083, 0.167, 0.25, 0.3, 0.333, 0.417, 0.5], "energy_mJ_per_m2": [365, 958, 1267, 1310, 1304, 1245, 1219], "restoring_stress_GPa": [22.57, 17.7, 5.52, 0.54, -1.32, -2.11, 0.0], "expansion_along_the_normal_ang": [0.06, 0.19, 0.31, 0.37, 0.39, 0.43, 0.44], "shortest_distance_across_the_plane_ang": ["N–Hf 2.15", "Hf–N 2.14", "N–Hf 2.14", "N–Hf 2.14", "Hf–N 2.13", "Hf–N 2.12", "Hf–N 2.12"]}, "at_the_highest_point_r2SCAN": {"on_the_coarser_mesh_mJ_per_m2": 1311, "nearest_inequivalent_atoms": [{"element": "N", "height_ang": -4.12, "neighbours_ang": "4 Hf at 2.279, 2 Hf at 2.308", "bader_charge_e": -2.02}, {"element": "Hf", "height_ang": -4.1, "neighbours_ang": "2 N at 2.266, 2 N at 2.287, 2 N at 2.308", "bader_charge_e": 2.01}, {"element": "Hf", "height_ang": -2.53, "neighbours_ang": "2 N at 2.222, 2 N at 2.279, 2 N at 2.308", "bader_charge_e": 2.09}, {"element": "N", "height_ang": -2.53, "neighbours_ang": "2 Hf at 2.234, 2 Hf at 2.266, 2 Hf at 2.308", "bader_charge_e": -2.05}, {"element": "N", "height_ang": -1.02, "neighbours_ang": "1 Hf at 2.136, 2 Hf at 2.222, 2 Hf at 2.308", "bader_charge_e": -1.96}, {"element": "Hf", "height_ang": -1.0, "neighbours_ang": "1 N at 2.136, 2 N at 2.234, 2 N at 2.308", "bader_charge_e": 1.93}], "cell_ang": [[3.264, 0.0, 0.0], [0.0, 4.616, 0.0], [0.979, 0.0, 22.462]], "atoms_ang": ["Hf 1.632 2.308 0.789", "N 1.632 0.000 0.786", "Hf 3.264 0.000 2.370", "N 3.264 2.308 2.363", "Hf 1.632 2.308 3.926", "N 1.632 0.000 3.942", "Hf 3.264 0.000 5.511", "N 3.264 2.308 5.517", "Hf 1.632 2.308 7.119", "N 1.632 0.000 7.102", "Hf 3.264 0.000 8.692", "N 3.264 2.308 8.691", "Hf 1.632 2.308 10.216", "N 1.632 0.000 10.201", "Hf 0.979 0.000 12.235", "N 0.979 2.308 12.250", "Hf 2.611 2.308 13.759", "N 2.611 0.000 13.760", "Hf 0.979 0.000 15.333", "N 0.979 2.308 15.349", "Hf 2.611 2.308 16.940", "N 2.611 0.000 16.934", "Hf 0.979 0.000 18.525", "N 0.979 2.308 18.509", "Hf 2.611 2.308 20.081", "N 2.611 0.000 20.089", "Hf 0.979 0.000 21.663", "N 0.979 2.308 21.666"]}}, "perfect_crystal_r2SCAN": {"space_group": "Fm-3m (225)", "unstrained_cell_to_which_the_indices_refer": {"a_ang": 4.526, "b_ang": 4.526, "c_ang": 4.526, "alpha": 90.0, "beta": 90.0, "gamma": 90.0}, "bulk_modulus_at_fixed_shape_and_sites_GPa": 282, "stress_xx_yy_zz_GPa_tension_positive": [8.5, 11.8, -0.1], "atoms": [{"element": "Hf", "neighbours_ang": "4 N at 2.270, 2 N at 2.308", "bader_charge_e": 2.03}, {"element": "N", "neighbours_ang": "4 Hf at 2.270, 2 Hf at 2.308", "bader_charge_e": -2.03}]}, "run_times": ["r²SCAN relaxation of the perfect crystal, in the DFT code (2 atoms): 21 s on 8 vCPUs (AMD EPYC).", "a search of paths of slip on the learned potential PET-MAD (16 atoms): 30 s on 16 vCPUs (Intel Xeon).", "r²SCAN single points of the perfect crystal, in the DFT code (28 atoms): 274 s on 8 vCPUs (Intel Xeon).", "r²SCAN relaxations and single points along a slip, in the DFT code, 8 runs (28 atoms): 235 to 614 s each on 16 vCPUs (AMD EPYC, AMD EPYC 9755, Intel Xeon).", "PBEsol search for the perfect crystal's volume, in the DFT code (2 atoms): 9 s on 8 vCPUs (AMD EPYC).", "PBEsol single points on r²SCAN's structures, in the DFT code (28 atoms): 113 s on 16 vCPUs (AMD EPYC).", "RPBE search for the perfect crystal's volume, in the DFT code (2 atoms): 13 s on 8 vCPUs (AMD EPYC).", "RPBE single points on r²SCAN's structures, in the DFT code (28 atoms): 689 s on 16 vCPUs (Intel Xeon).", "LDA search for the perfect crystal's volume, in the DFT code (2 atoms): 7 s on 8 vCPUs (AMD EPYC).", "LDA single points on r²SCAN's structures, in the DFT code (28 atoms): 164 s on 16 vCPUs (Intel Xeon)."]}